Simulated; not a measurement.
{"series": "Pairs of a vacancy of Si with a defect on a site of Si in 4H-SiC, at the charge -1", "what_changes": "the partner", "about": "These values are gathered from the members' own records, and the series may have further members that aren't given here. A pair of members is compared in the methods that have both. The methods disagree on it if two put it in opposite orders, each by more than any stated margin, and it's otherwise too close to tell if one is within that margin. Signs are counted likewise. A percentage is null where the mean size is within the margin. Agreement between methods doesn't show that they're right.", "quantities": [{"quantity": "the relaxation volume with the Fermi level tied to the valence band's edge, in Å³", "methods_and_checks": ["Plane-wave PAW DFT, from supercells' stresses, with each method on its own lattice. Against measurements, and as a share of their mean size, HSE06 missed the volumes of 12 dopants in Si, Ge, GaAs and diamond by 20% on average, the pressure shifts of 16 levels in Si, Ge, GaAs and InP by 19%, and the traceless dipoles of 6 defects in Si and diamond by 26%, with every clear sign right. Most of those levels' shifts are largely the band's own. No other host was checked, and so no oxide or nitride."], "members": [{"member": "As on a site of Si", "HSE06": 4.9, "DD-r²SCAN": 4.9, "r²SCAN": 4.9}, {"member": "B on a site of Si", "HSE06": -2.8, "DD-r²SCAN": -2.6, "r²SCAN": -3.1}, {"member": "C on a site of Si", "HSE06": -7.0, "DD-r²SCAN": -6.8, "r²SCAN": -6.8}, {"member": "P on a site of Si", "HSE06": 0.5, "DD-r²SCAN": 0.6, "r²SCAN": 0.5}, {"member": "vanadium on a site of Si", "HSE06": 4.4, "DD-r²SCAN": 4.5, "r²SCAN": 4.6}], "agreement": {"margin": 0.7, "all methods": {"on_each_member's_sign": {"agree": 4, "disagree": 0, "too_close_to_tell": 1}, "on_each_pair's_order": {"agree": 9, "disagree": 0, "too_close_to_tell": 1}}, "DD-r²SCAN against HSE06": {"on_each_member's_sign": {"agree": 4, "disagree": 0, "too_close_to_tell": 1}, "on_each_pair's_order": {"agree": 9, "disagree": 0, "too_close_to_tell": 1}, "mean_difference": 0.12, "mean_absolute_difference_as_percent_of_the_mean_size": 3.1, "mean_absolute_difference_in_changes_between_members_as_percent_of_their_mean_size": 1.6}, "r²SCAN against HSE06": {"on_each_member's_sign": {"agree": 4, "disagree": 0, "too_close_to_tell": 1}, "on_each_pair's_order": {"agree": 9, "disagree": 0, "too_close_to_tell": 1}, "mean_difference": 0.02, "mean_absolute_difference_as_percent_of_the_mean_size": 3.6, "mean_absolute_difference_in_changes_between_members_as_percent_of_their_mean_size": 3.9}}}]}